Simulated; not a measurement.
{"film": "amorphous In–Ga–Zn oxide (In:Ga:Zn = 1:4:1)", "defect": "one added O", "series": "Added O atoms in amorphous In–Ga–Zn oxide (In:Ga:Zn = 1:4:1), from site to site", "method": "Plane-wave PAW DFT in our DFT code, at the one k-point (¼, ¼, ¼) and at the film's own fixed lattice. r²SCAN found the structures, with the middle of a smooth cutoff at 330 eV in the searches and then at 540 eV. HSE06, DD-PBE0 and HISS are single points at those structures, at 510 eV. DD-PBE0 has 1/ε∞ = 0.294 of exact exchange, by the film's calculated ε∞, and HISS is a double range-separated hybrid. An even number of electrons was relaxed without spin, and then tested for a lower magnetic state in r²SCAN, but in the hybrids only at a peroxide's saddles with a narrow gap. \"HSE06, relaxed\" is no single point, but has each structure converged again in HSE06. At each charge DFT relaxed starting structures about the site. Where a first round of those gave a form of the wanted sort, with an even number of electrons, a learned potential proposed more. The lowest form of that sort was taken, which needn't be the lowest in the cell. Where hops were searched, it then settled, step by step, into any lower minimum that it reaches with its charge kept, either over less than 0.2 eV or, if that minimum is no hop away, by a way no higher than its lowest hop. The film wasn't annealed about it. At −2 the added O is an oxide ion like the rest, and is taken to be the one that is left over when all O are matched to the perfect film's sites by the least movement. At 0 two O are bonded, as a peroxide. The first starts lay within about 3.5 Å of the chosen O, and were followed wherever they relaxed to. The charge −1, which has one hole within 4.2 Å of the added O, was searched from their forms. A single hole counts as trapped if two atoms have at least 0.45 of its spin in r²SCAN, by Hirshfeld's moments. r²SCAN tends to spread a hole, and to distort the film too little about it. It may find none where a hybrid would, and the hybrids' single points may bind one too weakly. That, or a missed form, would make the correlation energy U too low. So a hole was also relaxed in HSE06 directly, with the metals pushed back from one O near the defect, and the spin set there. It began from r²SCAN's lowest minimum, or from the form with no hole, and r²SCAN's starts may include its result. In \"HSE06, relaxed\", levels and comparisons between sites take the lower of the two forms, unless that hole went over 4.2 Å away. Where it's over 0.1 eV the lower, those comparisons leave out the other methods' values that involve this charge, as a film's means always do. They leave out those values in every method where HSE06's hole didn't stay at the defect, and r²SCAN's lies over 0.2 eV above one that spread or went elsewhere. A hop moves the defect by over 1.5 Å, or changes which anions are bonded to each other. It keeps its charge all the way, and in r²SCAN has a barrier back of at least 0.15 eV. Ways on which the charge leaves for a band weren't aimed at, and don't count. An oxide ion often moves by pushing on the next, so any O within 3 Å of it may make that move. But where the spare's own place moves no more than 1.5 Å, it's called a rearrangement, and isn't ranked among the ion's hops. A peroxide's paths were searched without spin, so a lower one on which its two holes part would be missed. A hop's barrier is r²SCAN's highest saddle over the start, with no zero-point energy or correction for images. Where it has several, those within 0.1 eV of that one were tested too, and some lower ones, as where its prefactor is large. So was every saddle at which a peroxide's bond is over 1.6 Å long, or shared with a third O, as the hybrids raise those. Its rate adds the waiting time over any of them that lengthens the wait by a quarter or more in some method. An untested one may still be the slowest. A rate is along that one way, and counts no time in any minimum but the start. A hop's end may fall further. A single hop may be undone, so these aren't the activation energies of diffusion. Climbing-image nudged elastic bands (NEBs) ran towards the likeliest neighbouring minima. A saddle was sought at each hump, and any that converged was relaxed down both sides, until saddles, or NEBs with no hump, joined the two ends, or a few rounds had run. The lowest hops found are given, with each sort of end in turn. Rates are from harmonic transition-state theory with quantum modes and no thermal expansion, times Skodje and Truhlar's tunnelling factor for a parabolic barrier. A prefactor is one saddle's rate divided by exp(−barrier/kT), so it includes the zero-point energy, which the barrier leaves out. Every method's rate has r²SCAN's prefactor, in which any other mode within 15 cm⁻¹ of zero counts as 15. The modes are the whole cell's, at the lower cutoff. Structures and charges are r²SCAN's. A way that was still unjoined after a few rounds of NEBs was dropped, unless those put it under every joined hop, in which case more were run. In, Ga and Zn count as bonded to O, F or N within 2.65, 2.35 and 2.5 Å, and to Cl within 0.35 more. Two anions are bonded within 2.1 Å, or 2.3 with Cl. A metal's count of O leaves out an added O₂. Its bond to O is broken or made if it passes that length by 0.15 Å on both sides.", "film's_making": "The film is modelled by 8 cubic, periodic and stoichiometric cells of 174 atoms, with no surface and no hydrogen of their own. A learned potential cooled each from a melt, at 10 K/ps from 1,900 to 700 K, at no pressure. r²SCAN relaxed the cells to zero pressure, though a cube keeps a shear stress of about 1 GPa, and aged them: it put a vacancy (neutral, and +2) or a proton at each O, or a hydride beside each metal atom, relaxed, undid that and relaxed again, and kept any form that was over 0.04 eV lower with no O–O or metal–metal bond. A wider search can still find lower ones. A sputtered or ALD film isn't made so, and its structure may differ.", "known_errors": "At 14 sites of seven such defects in two compositions, r²SCAN's search was repeated with about twice the starts and paths. Two, of F and Cl in an O's place, found lower starts and hadn't ended. Of the others' 14 lowest barriers, eight stayed within 0.05 eV, and six fell, by 3 to 23%, so a lower hop is often missed. Converged again in cells four times as large, in r²SCAN at the lower cutoff, 13 barriers moved by 0.06 eV (root mean square; 4% of their mean), and one of them by about 20%. Another, which moves 26 atoms, didn't converge there. At the same structures, 94 r²SCAN barriers, none of them O₂'s, differed in VASP by 0.05 eV (root mean square; 4% of their mean), and the oxide ion's by 9%. Against the RPA at the same structures, 131 barriers of F, Cl, N₂ and the oxide ion differed by 8% in r²SCAN, 4% in HSE06, 5% in DD-PBE0 and 14% in HISS (root mean squares, over their mean of 1.3 eV). But 31 of a peroxide were on average 5% under the RPA's in r²SCAN, and 28% over it in HSE06, 33% in DD-PBE0 and 55% in HISS. These defects' prefactors weren't tested, and nor was the harmonic approximation.", "lab_check": "We know of no measured barrier or rate that is surely this defect's, so these values are unchecked.", "cell": {"atoms": "In12 Ga48 Zn12 O102", "side_Å": 12.89, "film's_density_g/cm³": 5.53}, "site": "cell 7, site 170, an O that was chosen at random, apart from its cell's others", "charges": [{"charge": "−2", "start": {"it_is": "an oxide ion", "its_anions": [{"atom": "O", "its_metals_(and_how_many_O_each_has)": "Ga at 1.81 Å (4 O), Zn at 1.87 Å (4 O), In at 2.11 Å (6 O)", "Bader_charge_e": -1.3}]}, "other_charges'_lowest_forms,_with_electrons_at_the_conduction_edge": {"0": {"away_Å": 5.1, "over_this_start,_with_that_move_but_no_barrier_eV": {"r²SCAN": 2.59, "HSE06": 2.94, "DD-PBE0": 3.91, "HISS": 3.83, "HSE06, relaxed": 2.98}}, "−1": {"away_Å": 0.3, "over_this_start,_with_that_move_but_no_barrier_eV": {"r²SCAN": 1.45, "HSE06": 1.85, "DD-PBE0": 2.33, "HISS": 2.31, "HSE06, relaxed": 1.87}}}, "search": "22 relaxations at neighbouring places, 11 NEBs and 14 saddles, some of which may be the same", "hops": [{"hop": "the spare oxide ion moves on", "the_spare's_place_moves,_whichever_O_takes_it,_by_Å": 3.97, "saddles_on_the_way": 1, "film's_change": {"furthest_move": "O by 1.97 Å", "move_over_0.5_Å": "6 O, 1 Ga and 1 Zn", "bonds_broken": "2 In–O and 2 Zn–O", "bonds_made": "1 In–O and 2 Zn–O"}, "saddle": {"its_unstable_mode_moves_most": "O", "moving_O's_metals": "Ga at 1.84 Å (4 O), In at 2.11 Å (5 O), Ga at 2.18 Å (5 O)", "atoms_within_3.5_Å_of_the_moving_O_xyz": "O 0.00 0.00 0.00; Ga -1.01 -1.53 0.07; In 0.77 0.33 -1.93; Ga 1.45 0.99 1.28; O 1.54 1.77 -0.44; O 0.34 -2.57 -0.60; O 0.15 0.73 2.57; Zn -0.81 2.48 -0.67; O -1.61 -1.65 1.85; O -2.31 -1.39 -1.23; In 2.02 -2.42 0.62; O -0.46 1.95 -2.56; O 2.88 -0.28 1.67; O -0.25 -1.03 -3.19; Zn -0.12 -1.15 3.27; O -1.38 2.96 1.24", "imaginary_wavenumber_cm⁻¹": 123}, "end": {"it_is": "an oxide ion", "its_anions": [{"atom": "O", "its_metals_(and_how_many_O_each_has)": "Ga at 1.83 Å (4 O), Zn at 1.89 Å (4 O), In at 2.16 Å (6 O)", "Bader_charge_e": -1.3}]}, "end_over_the_start_eV": {"r²SCAN": 0.44, "HSE06": 0.41, "DD-PBE0": 0.4, "HISS": 0.4, "HSE06, relaxed": 0.41}, "barrier_eV": {"r²SCAN": 1.07, "HSE06": 1.01, "DD-PBE0": 1.0, "HISS": 1.01, "HSE06, relaxed": 0.96}, "barrier's_range_across_methods": {"eV": 0.11, "percent_of_their_mean": 11}, "zero-point_change_eV": 0.0, "rates": {"100 °C": {"prefactor_THz": 25.0, "log10_of_the_rate_per_second": {"r²SCAN": -1.0, "HSE06": -0.2, "DD-PBE0": -0.2, "HISS": -0.3, "HSE06, relaxed": 0.4}, "range_in_decades": 1.5}, "250 °C": {"prefactor_THz": 28.0, "log10_of_the_rate_per_second": {"r²SCAN": 3.1, "HSE06": 3.7, "DD-PBE0": 3.8, "HISS": 3.7, "HSE06, relaxed": 4.2}, "range_in_decades": 1.0}, "400 °C": {"prefactor_THz": 29.0, "log10_of_the_rate_per_second": {"r²SCAN": 5.5, "HSE06": 5.9, "DD-PBE0": 5.9, "HISS": 5.9, "HSE06, relaxed": 6.3}, "range_in_decades": 0.8}}}, {"hop": "the spare oxide ion moves on", "the_spare's_place_moves,_whichever_O_takes_it,_by_Å": 2.46, "saddles_on_the_way": 2, "film's_change": {"furthest_move": "O by 2.46 Å", "move_over_0.5_Å": "6 O, 1 Ga and 2 Zn", "bonds_broken": "2 In–O, 4 Ga–O and 3 Zn–O", "bonds_made": "1 In–O, 2 Ga–O and 4 Zn–O"}, "saddle": {"its_unstable_mode_moves_most": "Ga", "moving_O's_metals": "Ga at 1.82 Å (4 O), Ga at 1.85 Å (4 O), Ga at 2.26 Å (5 O), In at 2.62 Å (7 O)", "atoms_within_3.5_Å_of_the_moving_O_xyz": "O 0.00 0.00 0.00; Ga 0.80 -1.20 -1.11; Ga -1.44 1.12 -0.30; Ga 1.29 1.49 1.10; O -0.45 2.50 0.46; In -1.30 -1.25 1.90; O -2.53 0.32 0.88; O 0.80 -0.98 2.45; O 1.85 -2.24 -0.01; O 2.74 0.29 0.97; O 1.91 -0.29 -2.20; O -0.35 -2.28 -2.14; O 1.99 2.45 -0.37; O -2.19 1.63 -1.86; O 0.40 1.92 2.78; Ga 2.41 -1.62 1.78; O -1.50 -3.02 0.77", "imaginary_wavenumber_cm⁻¹": 90}, "end": {"it_is": "an oxide ion", "its_anions": [{"atom": "O", "its_metals_(and_how_many_O_each_has)": "Ga at 1.90 Å (4 O), Zn at 2.00 Å (4 O), Ga at 2.05 Å (5 O), Zn at 2.13 Å (5 O)", "Bader_charge_e": -1.31}]}, "end_over_the_start_eV": {"r²SCAN": 0.83, "HSE06": 0.94, "DD-PBE0": 1.01, "HISS": 1.16, "HSE06, relaxed": 0.94}, "barrier_eV": {"r²SCAN": 1.09, "HSE06": 1.18, "DD-PBE0": 1.23, "HISS": 1.36, "HSE06, relaxed": 1.17}, "barrier's_range_across_methods": {"eV": 0.27, "percent_of_their_mean": 23}, "zero-point_change_eV": -0.06, "rates": {"100 °C": {"prefactor_THz": 310.0, "log10_of_the_rate_per_second": {"r²SCAN": -0.2, "HSE06": -1.4, "DD-PBE0": -2.1, "HISS": -3.9, "HSE06, relaxed": -1.4}, "range_in_decades": 3.7}, "250 °C": {"prefactor_THz": 250.0, "log10_of_the_rate_per_second": {"r²SCAN": 3.9, "HSE06": 3.1, "DD-PBE0": 2.6, "HISS": 1.3, "HSE06, relaxed": 3.1}, "range_in_decades": 2.6}, "400 °C": {"prefactor_THz": 230.0, "log10_of_the_rate_per_second": {"r²SCAN": 6.2, "HSE06": 5.5, "DD-PBE0": 5.2, "HISS": 4.1, "HSE06, relaxed": 5.6}, "range_in_decades": 2.1}}}], "barriers_of_the_other_hops_that_were_found,_in_r²SCAN_at_the_lower_cutoff_eV": [1.34, 1.36, 1.74, 1.74]}, {"charge": "0", "start": {"it_is": "a peroxide ion", "bonds": ["O–O at 1.466 Å"], "its_anions": [{"atom": "O", "its_metals_(and_how_many_O_each_has)": "Ga at 2.03 Å (5 O), Ga at 2.10 Å (5 O)", "Bader_charge_e": -0.71}, {"atom": "O", "its_metals_(and_how_many_O_each_has)": "Zn at 2.03 Å (5 O), In at 2.17 Å (5 O), In at 2.25 Å (6 O)", "Bader_charge_e": -0.73}]}, "other_charges'_lowest_forms,_with_electrons_at_the_conduction_edge": {"−1": {"away_Å": 5.0, "over_this_start,_with_that_move_but_no_barrier_eV": {"r²SCAN": -1.14, "HSE06": -1.09, "DD-PBE0": -1.58, "HISS": -1.52, "HSE06, relaxed": -1.12}}, "−2": {"away_Å": 5.1, "over_this_start,_with_that_move_but_no_barrier_eV": {"r²SCAN": -2.59, "HSE06": -2.94, "DD-PBE0": -3.91, "HISS": -3.83, "HSE06, relaxed": -2.98}}}, "search": "36 relaxations at neighbouring places, 20 NEBs and 27 saddles, some of which may be the same", "hops": [{"hop": "the O–O bond passes to another pair of O", "saddles_on_the_way": 1, "film's_change": {"furthest_move": "O by 2.41 Å", "move_over_0.5_Å": "3 O and 1 Zn", "bonds_broken": "2 Ga–O", "bonds_made": "1 Ga–O and 1 Zn–O"}, "saddle": {"its_unstable_mode_moves_most": "O", "bonds": ["O–O at 1.743 Å", "O–O at 2.037 Å"], "its_anions": [{"atom": "O", "its_metals_(and_how_many_O_each_has)": "Ga at 1.83 Å (4 O), Ga at 1.98 Å (5 O)", "Bader_charge_e": -0.72}, {"atom": "O", "its_metals_(and_how_many_O_each_has)": "Ga at 1.95 Å (5 O), Ga at 1.97 Å (5 O)", "Bader_charge_e": -0.88}, {"atom": "O", "its_metals_(and_how_many_O_each_has)": "Zn at 1.96 Å (5 O), In at 2.05 Å (5 O), In at 2.12 Å (6 O)", "Bader_charge_e": -1.13}], "moving_O's_metals": "Ga at 1.83 Å (4 O), Ga at 1.98 Å (5 O)", "atoms_within_3.5_Å_of_the_moving_O_xyz": "O 0.00 0.00 0.00; O -1.38 -1.01 0.34; Ga 0.81 -1.37 -0.90; Ga -0.53 -0.21 1.90; O 1.33 1.53 -0.21; Ga -2.48 0.36 -0.56; O -1.04 1.51 1.92; O -1.57 2.06 -0.77; Zn -0.03 2.62 0.70; O -1.68 -0.17 -2.23; O 1.94 -2.08 0.33; O 1.73 -0.77 -2.41; O 0.87 -0.81 2.89; Ga -1.05 1.65 -2.53; In 2.20 1.24 -2.05; O -0.04 -2.61 -1.97", "imaginary_wavenumber_cm⁻¹": 234}, "end": {"it_is": "a peroxide ion", "bonds": ["O–O at 1.465 Å"], "its_anions": [{"atom": "O", "its_metals_(and_how_many_O_each_has)": "Ga at 1.87 Å (4 O), Ga at 1.93 Å (5 O)", "Bader_charge_e": -0.74}, {"atom": "O", "its_metals_(and_how_many_O_each_has)": "Ga at 1.89 Å (5 O)", "Bader_charge_e": -0.64}]}, "end_over_the_start_eV": {"r²SCAN": 0.78, "HSE06": 0.85, "DD-PBE0": 0.9, "HISS": 1.02, "HSE06, relaxed": 0.85}, "barrier_eV": {"r²SCAN": 1.52, "HSE06": 1.84, "DD-PBE0": 1.91, "HISS": 2.11, "HSE06, relaxed": 1.86}, "barrier's_range_across_methods": {"eV": 0.59, "percent_of_their_mean": 32}, "zero-point_change_eV": -0.01, "rates": {"100 °C": {"prefactor_THz": 6.2, "log10_of_the_rate_per_second": {"r²SCAN": -7.7, "HSE06": -12.0, "DD-PBE0": -13.1, "HISS": -15.7, "HSE06, relaxed": -12.3}, "range_in_decades": 8.0}, "250 °C": {"prefactor_THz": 5.9, "log10_of_the_rate_per_second": {"r²SCAN": -1.8, "HSE06": -4.9, "DD-PBE0": -5.7, "HISS": -7.6, "HSE06, relaxed": -5.1}, "range_in_decades": 5.7}, "400 °C": {"prefactor_THz": 5.8, "log10_of_the_rate_per_second": {"r²SCAN": 1.4, "HSE06": -1.0, "DD-PBE0": -1.6, "HISS": -3.0, "HSE06, relaxed": -1.2}, "range_in_decades": 4.4}}}], "barriers_of_the_other_hops_that_were_found,_in_r²SCAN_at_the_lower_cutoff_eV": [1.6, 1.64, 1.67, 1.87, 1.95, 2.0, 2.15, 2.66], "notes": ["In r²SCAN, HSE06, DD-PBE0, HISS and relaxed HSE06, another charge's lowest form lies under the top of every hop that was found, so it may sooner change its charge in a film that has free electrons. Doing so in place may take more."]}], "note_on_the_runs": "A run of rough relaxations has up to four, with the time of all and the steps of the longest.", "run_times": ["rough r²SCAN relaxations of a search, in our DFT code, 15 runs (175 atoms): 299 to 971 s each on 4 vCPUs (AMD EPYC, AMD EPYC 9755, Intel Xeon).", "rough r²SCAN bands, with their saddles and descents, in our DFT code, 31 runs (175 atoms): 156 to 5,835 s each on 4 vCPUs (AMD EPYC, AMD EPYC 9755, Intel Xeon).", "r²SCAN saddle search and single point, in our DFT code, 3 runs (175 atoms): 262 to 350 s each on 8 vCPUs (AMD EPYC, AMD EPYC 9755, Intel Xeon).", "single points in HSE06, DD-PBE0, HISS, with the search for lower states, in our DFT code, 6 runs (175 atoms): 39 to 44 s each on one H100.", "HSE06 saddle search and single point, in our DFT code, 3 runs (175 atoms): 29 to 61 s each on one H100.", "r²SCAN relaxation and single point, in our DFT code, 3 runs (175 atoms): 190 to 279 s each on 8 vCPUs (AMD EPYC, Intel Xeon).", "HSE06 relaxation and single point, in our DFT code, 3 runs (175 atoms): 22 to 25 s each on one H100.", "the whole cell's rough r²SCAN force constants, by finite differences, in our DFT code, 5 runs (175 atoms): 175 to 234 s each on one H100."]}